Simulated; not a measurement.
{"series": "Local modes of C_S–H_i(-1) across hosts", "what_changes": "the host", "about": "These values are gathered from the members' own records, and the series may have further members that aren't given here. A pair of members is compared in the methods that have both. The methods disagree on it if two put it in opposite orders, each by more than any stated margin, and it's otherwise too close to tell if one is within that margin. Signs are counted likewise. A percentage is null where the mean size is within the margin. Agreement between methods doesn't show that they're right.", "quantities": [{"quantity": "the harmonic wavenumber of the highest local vibrational mode of the defect's light atoms and their neighbours, in cm⁻¹", "methods_and_checks": ["Plane-wave PAW DFT in VASP, by finite displacements, in cells of 64 to 224 sites. Each method relaxes the defect itself, on one fixed lattice. A mode counts as local only outside the host's phonon bands, so a defect with none may still vibrate faster than one whose mode lies in a gap between them. Another method's value is for the mode that is highest in r²SCAN, though it may not be that method's own highest. It's r²SCAN's value times their ratio, which may be from a smaller cell or fewer k-points. A small v is a vacancy. For modes of H, r²SCAN passed a check against 43 measured lines, mostly stretches, in Si, Ge, III–V and II–VI compounds and oxides. Taking the anharmonic fundamental where one is given, it was 3.3% off on average and 12% at worst, and its changes between defects in one host were 15% off, with the right sign in all 61 that were over 3%. Ten of those stretches have only a harmonic value, which was 5% too high on average. With the same anharmonic shifts, HSE06 was about 4% off (mostly too high), PBEsol 6% (mostly too low) and RPBE 3%."], "members": [{"member": "bulk 2H-MoS₂", "note": "In r²SCAN it lies 550% above the host's phonon bands. The light atom with the largest share is H (92%), which is nearest to C at 1.09 Å.", "r²SCAN": 3093.0, "HSE06": 3131.0, "PBEsol": 2992.0, "RPBE": 3070.0}, {"member": "bulk 2H-WS₂", "note": "In r²SCAN it lies 591% above the host's phonon bands. The light atom with the largest share is H (92%), which is nearest to C at 1.09 Å.", "r²SCAN": 3103.0, "HSE06": 3144.0, "PBEsol": 3006.0, "RPBE": 3086.0}], "agreement": {"margin": 10.0, "all methods": {"on_each_member's_sign": {"agree": 2, "disagree": 0}, "on_each_pair's_order": {"agree": 0, "disagree": 0, "too_close_to_tell": 1}}, "HSE06 against r²SCAN": {"on_each_member's_sign": {"agree": 2, "disagree": 0}, "on_each_pair's_order": {"agree": 0, "disagree": 0, "too_close_to_tell": 1}, "mean_difference": 39.5, "mean_absolute_difference_as_percent_of_the_mean_size": 1.3, "mean_absolute_difference_in_changes_between_members_as_percent_of_their_mean_size": null}, "PBEsol against r²SCAN": {"on_each_member's_sign": {"agree": 2, "disagree": 0}, "on_each_pair's_order": {"agree": 0, "disagree": 0, "too_close_to_tell": 1}, "mean_difference": -99.0, "mean_absolute_difference_as_percent_of_the_mean_size": 3.2, "mean_absolute_difference_in_changes_between_members_as_percent_of_their_mean_size": null}, "RPBE against r²SCAN": {"on_each_member's_sign": {"agree": 2, "disagree": 0}, "on_each_pair's_order": {"agree": 0, "disagree": 0, "too_close_to_tell": 1}, "mean_difference": -20.0, "mean_absolute_difference_as_percent_of_the_mean_size": 0.6, "mean_absolute_difference_in_changes_between_members_as_percent_of_their_mean_size": null}}}]}